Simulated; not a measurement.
{"material": "amorphous Si₇₉Al₁₂Ti₉ oxynitride with 37% N", "family": "silicate, aluminate and oxynitride glasses", "design": {"Al": 12, "Mg": 0, "Sr": 0, "La": 0, "Y": 0, "Sc": 0, "Ta": 0, "Ti": 9, "nitrogen": 37}, "nominal_atomic_percent": {"Si": 29.96, "Al": 4.55, "Ti": 3.41, "O": 39.11, "N": 22.97}, "method": "One small cell of this glass, which a learned potential quenched from the melt. r²SCAN in the DFT code relaxed the atoms without spin, in a cell whose volume the potential had set, and HSE06 was run on the result. A gap lies between a cell's highest filled and lowest empty levels at Γ, so tail and defect states count. The formation energy is from the elements' crystals and O₂ and N₂ molecules, with no correction. The quench is many orders of magnitude faster than any real melt's, and the glass has no hydrogen or pores, so a deposited film may be denser or lighter. This composition may crystallise, unmix or lose nitrogen when it is really melted.", "check_against_measurements": "None of these values has been checked against measurements.", "atoms_in_the_cell": {"Al": 4, "N": 18, "O": 31, "Si": 23, "Ti": 3}, "shows_crystalline_order": false, "formation_energy_ev_per_atom": -2.183, "r2scan_gap_ev": 2.284, "hse06_gap_ev": 3.428, "relaxation": {"converged": true, "steps": 6, "energy_change_ev": -0.126, "largest_force_left_ev_per_angstrom": 0.029}, "structure_from_the_learned_potential": {"cubic_cell_side_angstrom": 10.009, "positions_angstrom": {"Al": [[2.729, 5.83, 1.022], [1.11, 9.989, 7.567], [9.725, 5.395, 7.709], [8.03, 4.246, 5.187]], "N": [[2.227, 0.131, 9.053], [5.732, 9.657, 7.686], [9.133, 2.272, 2.302], [7.143, 7.569, 4.71], [9.888, 8.016, 4.683], [3.752, 3.715, 4.133], [9.106, 6.792, 2.502], [5.686, 6.864, 7.114], [8.751, 3.911, 7.206], [9.199, 6.279, 9.445], [7.591, 8.66, 8.859], [1.793, 5.97, 3.742], [9.935, 9.772, 0.903], [7.698, 1.687, 7.728], [3.745, 7.027, 1.968], [8.862, 6.901, 7.008], [4.101, 4.361, 7.176], [8.732, 2.478, 5.03]], "O": [[2.753, 4.184, 1.978], [6.491, 4.349, 8.593], [6.26, 4.315, 6.001], [6.451, 6.93, 2.087], [4.635, 1.972, 2.164], [0.544, 0.621, 3.989], [9.389, 5.333, 4.82], [8.244, 9.478, 6.397], [4.802, 9.046, 5.433], [1.735, 9.398, 6.089], [1.299, 6.964, 0.891], [8.707, 3.03, 9.749], [2.316, 8.592, 3.701], [3.695, 1.282, 7.117], [0.331, 1.46, 7.143], [5.055, 9.405, 1.564], [4.349, 6.8, 4.56], [1.402, 4.992, 7.62], [7.738, 9.26, 2.656], [7.025, 4.739, 3.773], [2.565, 2.885, 8.82], [7.697, 4.598, 1.293], [6.852, 1.148, 0.794], [1.097, 3.202, 3.917], [5.486, 1.576, 5.511], [0.262, 8.665, 8.489], [4.54, 1.368, 9.7], [5.256, 7.549, 9.728], [0.208, 4.643, 1.342], [5.229, 4.546, 1.853], [3.226, 5.351, 9.49]], "Si": [[5.063, 7.795, 1.314], [7.726, 7.717, 3.055], [2.763, 4.422, 8.271], [1.112, 9.228, 4.628], [2.192, 4.301, 3.621], [7.747, 3.268, 8.462], [8.929, 7.667, 8.515], [9.874, 2.12, 3.843], [3.246, 1.423, 8.738], [5.65, 5.101, 7.353], [4.881, 0.344, 6.399], [0.096, 6.456, 3.944], [3.097, 7.173, 3.539], [6.63, 5.153, 2.321], [9.039, 2.25, 6.673], [8.971, 3.57, 1.238], [8.531, 7.964, 5.754], [5.287, 0.946, 1.05], [5.983, 8.079, 8.367], [9.803, 6.216, 1.003], [7.416, 0.019, 7.742], [4.228, 3.479, 2.498], [5.519, 7.553, 5.438]], "Ti": [[1.249, 8.93, 0.14], [8.462, 0.572, 1.587], [4.648, 3.212, 5.736]]}}, "structure_relaxed_by_dft": {"cubic_cell_side_angstrom": 10.009, "positions_angstrom": {"Al": [[2.718, 5.832, 1.011], [1.108, 9.989, 7.565], [9.734, 5.401, 7.685], [8.056, 4.246, 5.2]], "N": [[2.214, 0.116, 9.066], [5.724, 9.67, 7.697], [9.146, 2.271, 2.294], [7.126, 7.591, 4.724], [9.862, 8.021, 4.659], [3.768, 3.715, 4.137], [9.097, 6.76, 2.507], [5.681, 6.877, 7.122], [8.751, 3.915, 7.199], [9.196, 6.28, 9.441], [7.582, 8.659, 8.836], [1.794, 5.972, 3.728], [9.904, 9.742, 0.89], [7.706, 1.695, 7.717], [3.737, 7.039, 1.963], [8.855, 6.905, 7.003], [4.104, 4.353, 7.17], [8.748, 2.479, 5.032]], "O": [[2.775, 4.178, 1.978], [6.481, 4.361, 8.598], [6.286, 4.336, 6.027], [6.461, 6.945, 2.116], [4.667, 1.975, 2.153], [0.523, 0.611, 3.977], [9.425, 5.316, 4.837], [8.248, 9.485, 6.389], [4.764, 9.055, 5.451], [1.71, 9.375, 6.082], [1.289, 6.95, 0.892], [8.688, 3.011, 9.746], [2.303, 8.595, 3.688], [3.652, 1.264, 7.123], [0.352, 1.468, 7.138], [5.061, 9.399, 1.574], [4.347, 6.81, 4.558], [1.408, 4.983, 7.614], [7.756, 9.27, 2.681], [7.05, 4.751, 3.788], [2.567, 2.886, 8.84], [7.714, 4.608, 1.297], [6.869, 1.119, 0.782], [1.115, 3.196, 3.908], [5.467, 1.577, 5.539], [0.239, 8.655, 8.461], [4.53, 1.331, 9.695], [5.255, 7.548, 9.737], [0.218, 4.629, 1.296], [5.252, 4.564, 1.863], [3.232, 5.356, 9.484]], "Si": [[5.071, 7.798, 1.318], [7.748, 7.724, 3.081], [2.758, 4.414, 8.268], [1.094, 9.226, 4.621], [2.208, 4.298, 3.619], [7.744, 3.284, 8.447], [8.908, 7.649, 8.517], [9.874, 2.12, 3.844], [3.218, 1.412, 8.746], [5.639, 5.112, 7.372], [4.849, 0.35, 6.422], [0.092, 6.449, 3.951], [3.09, 7.178, 3.544], [6.664, 5.166, 2.341], [9.058, 2.25, 6.675], [8.974, 3.566, 1.224], [8.524, 7.972, 5.757], [5.299, 0.933, 1.038], [5.984, 8.096, 8.377], [9.795, 6.206, 0.993], [7.407, 0.028, 7.726], [4.251, 3.484, 2.5], [5.502, 7.573, 5.446]], "Ti": [[1.204, 8.918, 0.108], [8.458, 0.571, 1.602], [4.723, 3.25, 5.727]]}}, "run_times": ["a learned potential's quench at 7 K/ps in LAMMPS, 4 melts to a run, 4 runs (401 to 403 atoms): 3,933 to 5,046 s each on 4 vCPUs (AMD EPYC).", "a learned potential's quench of 6 small cells in LAMMPS (79 atoms): 299 s on 4 vCPUs (AMD EPYC).", "r²SCAN relaxation, 6 runs (79 to 82 atoms): 17 to 127 s each on 16 vCPUs (AMD EPYC, Intel Xeon).", "r²SCAN single point, 6 runs (79 to 82 atoms): 6 to 14 s each on 16 vCPUs (AMD EPYC, Intel Xeon).", "HSE06 single point, 6 runs (79 to 82 atoms): 14 to 36 s each on 16 vCPUs (AMD EPYC, Intel Xeon)."]}